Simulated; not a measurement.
{"property": "nucleation of a metal on a surface: a small cluster, flat against heaped", "metal": "Mo", "atoms": 2, "substrate": "bare α-MoO₃(010)", "series": ["Mo clusters on bare α-MoO₃(010), by the number of atoms", "Clusters of 2 atoms on bare α-MoO₃(010), by the metal", "Clusters of 2 Mo atoms, by the substrate"], "slab": "The slab was cut from the bulk crystal, with one double layer of octahedra, of which the lower Mo and two in three of their O are held. Its cell has 72 atoms. The face's indices are those of the setting Pbnm. The slab is one sheet. A metal can give electrons to this oxide's low empty band. Its energies would then depend more on the cell, the k-mesh and any self-trapping, which weren't tested here.", "method": "Plane-wave PAW DFT, with a dipole correction, a 2×2 k-mesh shifted off Γ and 0.03 eV of Gaussian smearing, from which the energies are extrapolated to none. r²SCAN+rVV10 (cutoff 570 eV) chose the structures. PBEsol (510 eV) and rev-vdW-DF2 (510 eV) relaxed those again wherever they give a value, with no wider search. All are on r²SCAN+rVV10's lattice. HSE06+D3(BJ) (510 eV) gives single points on r²SCAN+rVV10's structures. In the DFT code each final energy had a search for lower electronic states with collinear spins, which doesn't try every magnetic order. There is no spin–orbit, zero-point or thermal term, and no vibrations were calculated. The free atom is in each method's lowest state, which needn't be the real atom's.", "search": "The learned potentials PET-MAD-S v1.6.0 and PET-OMat-S v1.0.0 (with D3) and a third one relaxed 406 random, grown and altered starts, some of them as deep as the lone adatom, and any that split or came within 4.3 Å of its periodic image was dropped. r²SCAN+rVV10 at 450 eV on a 1×1 k-mesh shifted off Γ began to relax 14 of their low structures, and went on with 6, of which 2 had the full settings. A potential also chose some of the relaxations' steps, but every structure here ends on DFT's own forces (at most 0.06 eV/Å, or 0.08 in the other relaxed methods).", "definitions": "A cluster is heaped if an atom sits on top of others, or stands over 1.2 Å above one and clearly further from the slab, so an upright one counts. Any other is called flat, and can be tilted, puckered or even three-dimensional. Either may be a saddle. One under which a bond of the slab has parted counts apart, as reacted. Reactions, alloying and defects weren't searched for. But for their difference, the energies are of the lower of flat and heaped, and a positive binding is a gain.", "known_errors": "This method missed our own marks against measurements. In r²SCAN+rVV10, dimers' binding on metals had a median error of 47% (0.09 eV; always guessing the measured median gives 34%), too strong in 6 of 14, with the right sign in 10 of 11 changes over 0.1 eV. Lone atoms' binding, nearly all on metals, had a median error of 26% (0.53 eV; always guessing the measured median gives 15%), too strong in 21 of 26, with the right sign in 48 of 62 changes over 0.1 eV. Whether the flat cluster of six is the lower gave the observed wetting in 50 of 59 pairs, and wrongly said 'wets' in 9 and 'does not wet' in 0, while guessing that metals alone are wetted gets 50. No nitride, silica or passivated face was among these. A search of twice the effort from another seed, on 25 random pairs of this sort, ended over 0.1 eV lower for 8 of 129 structures and as much higher for 1 (by at most 1.2 eV, or 11% of that one's binding against free atoms). It found 6 forms that the first hadn't, and missed 3. With a denser mesh (and a metal one layer thicker) or a wider sheet, the binding per atom of 12 clusters of four against free atoms moved by at most 0.09 eV (2%). Heaped less flat moved by at most 0.11 eV (10% of its mean size), but for one case whose new search missed the lowest heap, by 2.0 eV.", "doubts": ["Some of these results are doubtful; see the notes after them."], "note": "Its heaped form reaches 1.5 Å deeper than the flat one, into the surface or a hollow of it, and so isn't a mound on top.", "energies_eV": {"heaped less flat, for the whole cluster (positive if flat is lower)": {"r²SCAN+rVV10": 0.61, "PBEsol": 0.62, "rev-vdW-DF2": 0.58, "HSE06+D3(BJ)": -0.09}, "binding per atom, against lone adatoms": {"r²SCAN+rVV10": 0.37, "PBEsol": 0.61, "rev-vdW-DF2": 0.62, "HSE06+D3(BJ)": 0.19}, "binding of the last atom, against a lone adatom": {"r²SCAN+rVV10": 0.74, "PBEsol": 1.22, "rev-vdW-DF2": 1.24, "HSE06+D3(BJ)": 0.38}, "energy per atom over the bulk metal": {"r²SCAN+rVV10": 0.8, "PBEsol": 0.67, "rev-vdW-DF2": 0.71}, "binding per atom, against free atoms": {"r²SCAN+rVV10": 5.19, "PBEsol": 6.45, "rev-vdW-DF2": 6.05, "HSE06+D3(BJ)": 4.85}}, "agreement_on_the_sign": {"heaped less flat, for the whole cluster (positive if flat is lower)": "the methods disagree", "binding per atom, against lone adatoms": "all 4 methods agree"}, "structures_in_r²SCAN+rVV10": {"surface_cell_ang": [[11.04, 0.0], [0.0, 11.71]], "flat": {"shape": "a line", "raised_atoms": 0, "distances_between_neighbours_ang": [2.29], "each_atom's_nearest_in_the_slab_ang": ["O 1.96, O 1.98, O 2.10", "O 1.96, O 1.98, O 2.10"], "heights_over_the_clean_slab's_highest_atom_but_H_ang": [-0.01, -0.01], "largest_move_of_a_slab_atom_but_H_ang": 0.34, "bader_charge_e": 2.51, "atoms'_Hirshfeld_moments_muB": [0.0, 0.0], "moment_of_the_cell_muB": 0.0, "highest_filled_and_lowest_empty_level_on_the_mesh_from_the_vacuum_eV": [-5.94, -5.4], "binding_within_the_cluster_lifted_off_and_frozen_eV": 2.17, "binding_of_that_frozen_cluster_to_the_slab_eV": 8.21, "distance_to_its_periodic_image_ang": 8.8, "atoms_from_its_middle_ang": ["Mo -1.14 0.00 0.00", "Mo 1.14 0.00 0.00"], "nearest_slab_atoms_ang": ["O 1.69 0.27 -1.87", "O -1.69 0.27 -1.87", "O -1.71 -1.89 0.18", "O 1.71 -1.89 0.18", "O -1.67 2.03 0.04", "O 1.67 2.03 0.05", "Mo -1.79 -1.78 -1.67", "Mo 1.79 -1.79 -1.67", "Mo 1.83 2.33 -1.70", "Mo -1.83 2.33 -1.70", "O 0.00 -1.86 -2.32"]}, "heaped": {"shape": "a line", "raised_atoms": 1, "distances_between_neighbours_ang": [2.28], "each_atom's_nearest_in_the_slab_ang": ["O 1.94, O 1.95, O 2.02, O 2.08", "O 1.91, O 1.95"], "heights_over_the_clean_slab's_highest_atom_but_H_ang": [-1.49, 0.35], "largest_move_of_a_slab_atom_but_H_ang": 0.54, "bader_charge_e": 2.58, "atoms'_Hirshfeld_moments_muB": [0.0, 0.0], "moment_of_the_cell_muB": 0.0, "highest_filled_and_lowest_empty_level_on_the_mesh_from_the_vacuum_eV": [-5.82, -5.59], "binding_within_the_cluster_lifted_off_and_frozen_eV": 2.19, "binding_of_that_frozen_cluster_to_the_slab_eV": 7.57, "distance_to_its_periodic_image_ang": 10.5, "atoms_from_its_middle_ang": ["Mo 0.04 -0.67 -0.92", "Mo -0.04 0.67 0.92"], "nearest_slab_atoms_ang": ["O -1.86 1.25 0.77", "O -1.82 -0.64 -1.47", "O 1.96 -0.69 -1.28", "O 1.81 1.30 0.84", "O 0.15 -2.68 -1.11", "O 0.11 1.19 -1.86", "Mo -1.85 -2.53 -0.85", "Mo -1.74 1.51 -1.09", "Mo 1.92 1.40 -1.00", "O 0.12 -0.76 -3.77", "Mo 2.14 -2.83 -0.94", "O -2.19 -2.50 0.77"]}}, "states_in_HSE06+D3(BJ)": {"flat": {"moment_of_the_cell_muB": 0.0, "highest_filled_and_lowest_empty_level_on_the_mesh_from_the_vacuum_eV": [-6.06, -5.17]}, "heaped": {"moment_of_the_cell_muB": 0.0, "highest_filled_and_lowest_empty_level_on_the_mesh_from_the_vacuum_eV": [-6.07, -5.36]}, "clean slab": {"band_edges_from_the_vacuum_on_a_2x2_mesh_through_Gamma_eV": [-9.62, -6.35]}, "D3's_part_of_heaped_less_flat_which_can_jump_with_coordination_eV": -0.38}, "lone_adatom": {"binding_against_the_free_atom_eV": {"r²SCAN+rVV10": 4.82, "PBEsol": 5.84, "rev-vdW-DF2": 5.43, "HSE06+D3(BJ)": 4.66}, "in_r²SCAN+rVV10": {"each_atom's_nearest_in_the_slab_ang": ["O 1.80, O 1.90, O 1.96"], "heights_over_the_clean_slab's_highest_atom_but_H_ang": [-0.17], "largest_move_of_a_slab_atom_but_H_ang": 1.22, "bader_charge_e": 2.05, "atoms'_Hirshfeld_moments_muB": [0.9], "moment_of_the_cell_muB": 2.0, "highest_filled_and_lowest_empty_level_on_the_mesh_from_the_vacuum_eV": [-6.28, -5.97]}}, "free_atom's_unpaired_electrons": {"r²SCAN+rVV10": 6.0, "PBEsol": 6.0, "rev-vdW-DF2": 6.0, "HSE06+D3(BJ)": 6.0}, "bulk_metal_cohesive_energy_eV": {"r²SCAN+rVV10": 5.99, "PBEsol": 7.12, "rev-vdW-DF2": 6.76}, "clean_slab_in_r²SCAN+rVV10": {"band_edges_from_the_vacuum_on_a_2x2_mesh_through_Gamma_eV": [-8.91, -6.58]}, "notes_on_the_results": {"doubts": ["An atom of the heaped cluster lies 1.5 Å below the slab's highest atom but H, and so in the surface or a hollow of it.", "The program questioned the state or energy of the lone adatom in HSE06+D3(BJ) (dispersion_reference_change), the flat cluster in HSE06+D3(BJ) (dispersion_reference_change, gap_may_close), the heaped cluster in HSE06+D3(BJ) (dispersion_reference_change) and the clean slab in HSE06+D3(BJ) (dispersion_reference_change)."]}, "run_times": ["relaxations with a learned potential, and not DFT, 6 runs (73 to 74 atoms): 1 to 13 s each on one shared H100.", "search for a cluster's structures on the learned potential PET-MAD-S v1.6.0, 2 runs (73 to 74 atoms): 428 to 617 s each on 8 vCPUs (AMD EPYC).", "search for a cluster's structures on the learned potential PET-OMat-S v1.0.0, 2 runs (73 to 74 atoms): 329 to 363 s each on 8 vCPUs (AMD EPYC, Intel Xeon).", "r²SCAN+rVV10 points of a first look at a cluster, in the DFT code, 10 runs (73 to 74 atoms): 215 to 521 s each on 8 vCPUs (AMD EPYC 9755).", "r²SCAN+rVV10 points of a first look at a cluster (first steps chosen on PET-MAD-S v1.6.0, corrected to them), in the DFT code, 6 runs (73 to 74 atoms): 218 to 547 s each on 8 vCPUs (AMD EPYC, AMD EPYC 9755, Intel Xeon).", "r²SCAN+rVV10 points of a first look at a cluster (first steps chosen on PET-OMat-S v1.0.0, corrected to them), in the DFT code, 6 runs (73 to 74 atoms): 302 to 454 s each on 8 vCPUs (AMD EPYC 9755, Intel Xeon).", "r²SCAN+rVV10 points that relax a cluster, in the DFT code, 4 runs (73 to 74 atoms): 142 to 705 s each on 8 vCPUs (AMD EPYC 9755, Intel Xeon).", "r²SCAN+rVV10 points that relax a cluster (first steps chosen on PET-MAD-S v1.6.0, corrected to them), in the DFT code, 4 runs (73 to 74 atoms): 119 to 829 s each on 8 vCPUs (AMD EPYC, AMD EPYC 9755, Intel Xeon).", "r²SCAN+rVV10 points that relax a cluster (first steps chosen on PET-OMat-S v1.0.0, corrected to them), in the DFT code, 2 runs (73 to 74 atoms): 880 to 1,311 s each on 8 vCPUs (AMD EPYC 9755, Intel Xeon).", "r²SCAN+rVV10 points that relax a cluster, with the search for lower states, in the DFT code, 2 runs (74 atoms): 652 to 749 s each on 16 vCPUs (Intel Xeon, Intel Xeon 6975P-C).", "search for a cluster's structures at the lone adatom's depth, on the learned potential PET-MAD-S v1.6.0 (74 atoms): 125 s on 16 vCPUs (Intel Xeon).", "search for a cluster's structures at the lone adatom's depth, on the learned potential PET-OMat-S v1.0.0 (74 atoms): 79 s on 16 vCPUs (Intel Xeon).", "PBEsol points that relax a cluster, with the search for lower states, in the DFT code, 2 runs (74 atoms): 188 to 259 s each on 16 vCPUs (AMD EPYC, Intel Xeon).", "rev-vdW-DF2 points that relax a cluster, with the search for lower states, in the DFT code, 2 runs (74 atoms): 674 to 1,108 s each on 16 vCPUs (Intel Xeon, Intel Xeon Platinum 8488C).", "HSE06+D3(BJ) single point of a cluster on its slab, with the search for lower states, in the DFT code, 3 runs (73 to 74 atoms): 2,769 to 4,357 s each on 32 vCPUs (AMD EPYC 9755, Intel Xeon).", "r²SCAN+rVV10 single points of a cluster lifted off its slab, with the search for lower states, in the DFT code, 2 runs (2 atoms): 94 to 225 s each on 8 vCPUs (AMD EPYC, AMD EPYC 9755).", "r²SCAN+rVV10 relaxation of a clean slab (72 atoms): 167 s on 16 vCPUs (AMD EPYC).", "test of whether clusters break a slab's bonds, on the learned potential PET-MAD-S v1.6.0 (76 atoms): 173 s on 4 vCPUs (Intel Xeon).", "test of whether clusters break a slab's bonds, on the learned potential PET-OMat-S v1.0.0 (76 atoms): 201 s on 4 vCPUs (AMD EPYC).", "drawing of a cluster's random starts, 14 runs (73 to 78 atoms): 3 to 4 s each on 4 vCPUs (AMD EPYC, Intel Xeon).", "r²SCAN+rVV10 points that relax a cluster, with the search for lower states (first steps chosen on PET-MAD-S v1.6.0, corrected to them), in the DFT code, 2 runs (73 atoms): 723 to 1,459 s each on 16 vCPUs (AMD EPYC, Intel Xeon).", "PBEsol relaxation of a clean slab, 2 runs (72 atoms): 11 to 157 s each on 16 vCPUs (AMD EPYC 9R45, Intel Xeon).", "PBEsol points that relax a cluster, with the search for lower states (first steps chosen on PET-MAD-S v1.6.0, corrected to them), in the DFT code (73 atoms): 491 s on 16 vCPUs (Intel Xeon).", "rev-vdW-DF2 relaxation of a clean slab, 2 runs (72 atoms): 35 to 99 s each on 16 vCPUs (AMD EPYC, Intel Xeon).", "rev-vdW-DF2 points that relax a cluster, with the search for lower states (first steps chosen on PET-MAD-S v1.6.0, corrected to them), in the DFT code (73 atoms): 349 s on 16 vCPUs (AMD EPYC).", "r²SCAN+rVV10 single point of a clean slab, with the search for lower states, in the DFT code (72 atoms): 220 s on 16 vCPUs (Intel Xeon).", "r²SCAN+rVV10 states of a free atom in the DFT code (1 atoms): 34 s on 8 vCPUs (AMD EPYC).", "r²SCAN+rVV10 relaxation of a bulk metal in the DFT code (1 atoms): 11 s on 8 vCPUs (AMD EPYC).", "r²SCAN+rVV10 single point of a clean slab, for its band edges, in the DFT code (72 atoms): 9 s on 32 vCPUs (AMD EPYC).", "PBEsol single point of a clean slab, with the search for lower states, in the DFT code (72 atoms): 57 s on 16 vCPUs (AMD EPYC).", "PBEsol states of a free atom in the DFT code (1 atoms): 13 s on 8 vCPUs (AMD EPYC).", "PBEsol relaxation of a bulk metal in the DFT code (1 atoms): 8 s on 8 vCPUs (AMD EPYC).", "rev-vdW-DF2 single point of a clean slab, with the search for lower states, in the DFT code (72 atoms): 156 s on 16 vCPUs (Intel Xeon).", "rev-vdW-DF2 states of a free atom in the DFT code (1 atoms): 24 s on 8 vCPUs (AMD EPYC).", "rev-vdW-DF2 relaxation of a bulk metal in the DFT code (1 atoms): 8 s on 8 vCPUs (AMD EPYC).", "HSE06+D3(BJ) single point of a clean slab, with the search for lower states, in the DFT code (72 atoms): 1,991 s on 32 vCPUs (AMD EPYC 9755).", "HSE06+D3(BJ) states of a free atom in the DFT code (1 atoms): 25 s on 8 vCPUs (AMD EPYC).", "HSE06+D3(BJ) single point of a clean slab, for its band edges, in the DFT code (72 atoms): 55 s on 32 vCPUs (AMD EPYC 9755)."]}